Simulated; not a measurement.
{"reaction": "SiHI2N(CH3)2 + HI → SiI3N(CH3)2 + H2", "what": "Protolysis in the gas: the I of HI takes the place of H on Si, and that leaves with its H.", "about": "One reaction of two uncharged molecules in the gas. The first is a precursor for atomic layer or chemical vapour deposition, a fragment of one or the product of its earlier exchanges, and the other a co-reactant, etchant, by-product or radical that it may meet. Such reactions run where doses overlap, and are only analogues of those on a surface. The reaction was listed by rule, so the same pair may react faster in another way, and its molecules may never have been made. Each is taken as a monomer, though some, such as BH3 and many of Al's, dimerise. Formulas show which atoms are joined, and no multiple bonds.", "method": {"program": "PySCF 2.15.1, in Gaussian basis sets with density fitting. Elements beyond Kr have scalar-relativistic core potentials, and lighter ones no relativity.", "search": "The learned potential OrbMol-v2 searched each molecule's shapes, conformers and spins. It sought the path from random guesses with the bonds half made, and by drawing the free molecules together, and followed each saddle down on both sides. Isomers of one complex are taken to interconvert freely.", "structures": "The lowest few forms of each molecule and the lowest path's saddles were relaxed in ωB97X-D3(BJ), in def2-TZVP with def2-SVP on C and H. So were that path's intermediates, and the reactants' complex and the deepest one where the potential binds them by over 34 kJ/mol, in one whole spin. That functional also gave the harmonic vibrations (by finite differences), the dipoles, the Mayer bond orders and the Hirshfeld charges, whose free atoms are spherical, spin-restricted Hartree–Fock ones.", "energies": "Single points on those structures in def2-TZVPD, with no counterpoise correction. ωB97M-V is the main method, and each molecule has the spin that is lowest in it. Open shells are unrestricted, and so is a singlet saddle, pair's complex or molecule with a partly filled d shell, where ωB97X-D3(BJ) finds that lower. Those states were tested for stability only in that functional, from which the others start. The d⁰ molecules of Cr, Ru and Os were tested too, unless a doubt says otherwise, but are taken as open shells only where all four functionals prefer that by 8 kJ/mol or more, since exact exchange favours it. Other singlet molecules are restricted and untested. r²SCAN has no exact exchange, and usually puts barriers too low. Spin–orbit coupling is left out, but for the levels of free O, OH and halogen atoms, which are from separate first-order PBE0 runs in our DFT code.", "CCSD(T)": "On restricted Hartree–Fock orbitals with a frozen core, in def2-TZVPP, plus MP2's change on going to def2-QZVPP. It isn't extrapolated to a complete basis. Transition metals' outer s and p shells, and the d shells of Ga to Br and In to I, are correlated in these valence bases with no counterpoise correction, which overbinds their saddles and complexes (by up to 26 kJ/mol, or 39%, in a few tests in MP2).", "thermal_terms": "Ideal gases at 1 bar, of rigid rotors with unscaled harmonic vibrations, each in one conformer. The entropy of modes under about 100 cm⁻¹ is damped by Grimme's formula. All the methods share these terms.", "rates": "Transition-state theory from the free reactants over each saddle, with Eckart's tunnelling. That is in series with their meeting, as hard spheres 5 Å across, and with the products' parting, by detailed balance with such a meeting (or for a single product, with its falling apart at kT/h). They're forward rates, in the limit of high pressure, with any complex in a steady state. An error of 10 kJ/mol changes one eightfold at 300 °C. The shared entropies' error can be tenfold too, and isn't in the spread."}, "known_errors": ["Against measurements on small molecules, ωB97M-V missed three of our five marks. Its reaction enthalpies are off by 7 kJ/mol on average (8%) in 27 cases with no transition metal, which passed, and by 20 (24%) in 14 with one, which missed. Its 16 rates of abstraction are off threefold on average, which passed. Its 12 other rates are off twentyfold, and their changes between like cases by 106%, which missed. The worst are its only two of transition metals: Ti(NMe2)4 with NH3 is ten million times too slow, for no known reason, and Fe(CO)4 with H2, which changes spin, 20,000 times too fast. Its 20 activation energies are off by 7 kJ/mol (42%), which missed. In that order CCSD(T), which lacks that Ti case, is off by 6%, 16%, elevenfold, eightfold and 21%. Four more cases have no calculated rate. Nearly all the rates are of silanes and germanes, and none is of Mo, W, Ru, Rh or Ir, nor of an exchange between centres, a silylation, an addition to an oxo or a transfer of O.", "In 47 random cases with a rate, most of them small, a separate search from other random starts gave one over ten times higher in 1 (2%), by 300,000 times, and over ten times lower in 2.", "DFT refines only the potential's lowest saddle for a stage, unless that fails. "], "molecules": {"SiHI2N(CH3)2": {"spin": "singlet", "reacting_bonds": ["Si–H 1.47 Å, order 0.95"], "charges_e": ["Si +0.29"], "dipole_D": 2.42, "symmetry_number": 1}, "HI": {"spin": "singlet", "reacting_bonds": ["H–I 1.61 Å, order 0.99"], "dipole_D": 0.51, "symmetry_number": 1}, "SiI3N(CH3)2": {"spin": "singlet", "reacting_bonds": ["Si–I 2.41 Å, order 1.18"], "charges_e": ["Si +0.25"], "dipole_D": 2.27, "symmetry_number": 1}, "H2": {"spin": "singlet", "reacting_bonds": ["H–H 0.76 Å, order 1.00"], "dipole_D": 0.0, "symmetry_number": 2}}, "reaction_enthalpy_at_298_K_kJ_mol": {"ωB97M-V": -59.6, "PW6B95-D3(BJ)": -65.7, "PBE0-D3(BJ)": -64.3, "r²SCAN-D4": -63.1, "CCSD(T)": -64.0, "range": "6.1 kJ/mol, 10% of their mean size", "signs": "agree"}, "of_which_zero_point_kJ_mol": -7.8, "reaction_entropy_at_298_K_J_mol_K": -36.9, "ωB97M-V_reaction_free_energy_at_1_bar_kJ_mol": {"100 °C": -45.5, "200 °C": -41.6, "300 °C": -37.8, "400 °C": -34.2}, "paths": [{"whole_spin": "singlet", "tries": 176, "path": "The lowest found. A lower one may exist.", "stages": [{"saddle_between": "the reactants' complex and the products' complex, by descents on the potential, whose saddle is like this one", "imaginary_mode_cm-1": "707i", "enthalpy_over_the_free_reactants_at_298_K_kJ_mol": {"ωB97M-V": 148.9, "PW6B95-D3(BJ)": 131.8, "PBE0-D3(BJ)": 124.2, "r²SCAN-D4": 125.2, "CCSD(T)": 146.7, "range": "24.7 kJ/mol, 18% of their mean size", "signs": "agree"}, "of_which_zero_point_kJ_mol": 3.0, "entropy_at_298_K_J_mol_K": -157.0, "parting": ["Si–H 1.73 Å, order 0.38", "H–I 2.07 Å, order 0.26"], "forming": ["Si–I 2.97 Å, order 0.56", "H–H 0.88 Å, order 0.48"], "other_bonds_between_the_two": ["Si–H 1.87 Å, order 0.20"], "charge_on_the_first_reactants_atoms_e": 0.24, "structure_Å": "C 0.00 0.00 0.00; H -0.98 0.52 0.02; H 0.59 0.32 0.87; H -0.17 -1.08 0.08; N 0.73 0.33 -1.22; C 1.00 1.76 -1.34; H 1.53 1.98 -2.27; H 1.63 2.07 -0.49; H 0.06 2.34 -1.33; Si 0.65 -0.63 -2.60; H -0.47 -1.57 -3.54; I 1.13 -2.88 -1.77; I 2.20 -0.13 -4.33; I -1.45 1.19 -3.65; H -0.88 -0.80 -3.66"}]}], "rates": {"°C": [100, 200, 300, 400], "log10_rate_constant_cm3_per_molecule_and_s": {"ωB97M-V": [-35.3, -30.8, -27.8, -25.7], "PW6B95-D3(BJ)": [-32.9, -28.9, -26.3, -24.4], "PBE0-D3(BJ)": [-31.9, -28.1, -25.6, -23.8], "r²SCAN-D4": [-32.0, -28.2, -25.7, -23.9], "CCSD(T)": [-35.0, -30.6, -27.6, -25.5], "range": [3.4, 2.7, 2.2, 1.9]}, "ωB97M-V_log10_chance_per_collision": [-25.7, -21.2, -18.3, -16.2], "ωB97M-V_limited_at_300_°C_by": "a saddle", "ωB97M-V_tunnelling_factor_at_the_highest_saddle": [1.4, 1.2, 1.1, 1.1]}, "run_times": ["search over shapes, conformers and spins, with the learned potential OrbMol-v2, 4 runs (2 to 13 atoms): 7 to 27 s each on 4 vCPUs (AMD EPYC, Intel Xeon).", "ωB97X-D3(BJ) relaxations and vibrations, and single points in four functionals, in PySCF, 2 runs (13 atoms): 608 to 1,191 s each on 8 vCPUs (AMD EPYC, Intel Xeon).", "ωB97X-D3(BJ) relaxations and vibrations, and single points in four functionals, in PySCF, 2 runs (2 atoms): 8 to 11 s each on 4 vCPUs (AMD EPYC).", "search for a reaction's path, with the learned potential OrbMol-v2, 2 runs (15 atoms): 311 to 428 s each on 16 vCPUs (AMD EPYC).", "ωB97X-D3(BJ) saddle search and vibrations, and single points in four functionals, in PySCF (15 atoms): 1,327 s on 8 vCPUs (AMD EPYC).", "CCSD(T) in a triple-zeta basis, and MP2 in that and a quadruple-zeta one, in PySCF, 2 runs (13 to 15 atoms): 2,430 to 9,771 s each on 32 vCPUs (AMD EPYC, Intel Xeon).", "CCSD(T) in a triple-zeta basis, and MP2 in that and a quadruple-zeta one, in PySCF (13 atoms): 1,818 s on 16 vCPUs (AMD EPYC).", "CCSD(T) in a triple-zeta basis, and MP2 in that and a quadruple-zeta one, in PySCF, 2 runs (2 atoms): 4 to 5 s each on 4 vCPUs (AMD EPYC)."]}